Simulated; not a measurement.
{"property": "segregation of a dopant, solute or vacancy to a planar fault", "host": "TiSi2", "host_structure": "C54", "fault": "stacking fault on (0 0 1), with a shift of 1/4[1 1 0]", "guest": "Cr on a site of Ti", "series": ["Guests on sites of Ti at the stacking fault on (0 0 1), with a shift of 1/4[1 1 0] in C54 TiSi2"], "definition": "A segregation energy is that of the cell with the guest at a site, less that with it at the reference, 11.8 Å from the fault's middle. A negative one means that the fault binds the guest.", "method": "r²SCAN, with plane waves and PAW, in a fixed periodic cell of 108 sites, in which the faults lie 26 Å apart and the guest 8.2 Å from its images. The learned potential PET-MAD, which knows no charge, relaxed 15 starts, with the guest or its neighbours pushed off each site. r²SCAN relaxed every atom, from each ideal site, keeping each start's symmetry. The plane waves faded out smoothly about a cutoff of 480 eV, with Gaussian smearing of 0.2 eV, and energies are taken to zero width. It was relaxed on 3×3×1 k-points, and its energy is on 9×9×2. The DFT code's search for lower electronic states ran on each final structure, on the coarser mesh, and included magnetic ones. PBEsol and RPBE repeated the main sites as single points on r²SCAN's structures, at 390 and 390 eV. The structures were scaled by 0.996 for PBEsol and 1.011 for RPBE, which brings the pure host to that functional's own volume. There is no spin–orbit coupling, and no vibration or temperature. Neighbours are listed out to 3.07 Å, or to 1.22 times the nearest one's distance if that is more.", "known_errors": "These segregation energies haven't been checked against measurements. Wider or longer cells, or denser k-meshes, moved the energies of ten substitutional solutes in nonmagnetic elemental metals by 0.005 eV (5%) on average, and at most by 0.02. Larger cells weren't tried in compounds. A search with three times the starts and no symmetry changed one of 13 cases drawn at random, none of them an interstitial, by over 0.01 eV. That was Ni in TiN, by 0.06, which can leave its site in several directions. A metal's expansion is an estimate, corrected by the finer mesh's stress and a guessed stiffness, and can differ by 0.05 Å from its relaxed structure's.", "segregation_energy_on_the_site_nearest_the_fault's_middle_eV": {"r2SCAN": -0.037, "PBEsol": -0.042, "RPBE": -0.035}, "agreement": "The methods agree on the sign. They span 0.007, or 18% of their mean size.", "lowest_site_near_the_fault": {"height_ang": 5.37, "segregation_energy_eV": {"r2SCAN": -0.057, "PBEsol": -0.056, "RPBE": -0.054}}, "sites": [{"height_ang": 1.09, "segregation_energy_eV": {"r2SCAN": -0.037, "PBEsol": -0.042, "RPBE": -0.035}, "r2SCAN": {"without_the_guest": {"neighbours_ang": "2 Si at 2.551, 2 Si at 2.574, 2 Si at 2.710, 2 Si at 2.740, 2 Si at 2.804", "bader_charge_e": 1.25}, "neighbours_ang": "2 Si at 2.488, 2 Si at 2.510, 1 Si at 2.691, 1 Si at 2.698, 1 Si at 2.717, 1 Si at 2.722, 1 Si at 2.739, 1 Si at 2.748", "move_off_the_site_ang": 0.01, "bader_charge_e": 0.51, "moment_muB": 0.27, "segregation_on_the_coarser_mesh_eV": -0.061}}, {"height_ang": 3.2, "segregation_energy_eV": {"r2SCAN": 0.006, "PBEsol": 0.004, "RPBE": 0.007}, "r2SCAN": {"without_the_guest": {"neighbours_ang": "2 Si at 2.562, 2 Si at 2.569, 2 Si at 2.720, 2 Si at 2.759, 2 Si at 2.775", "bader_charge_e": 1.25}, "neighbours_ang": "2 Si at 2.492, 2 Si at 2.511, 2 Si at 2.704, 2 Si at 2.708, 1 Si at 2.741, 1 Si at 2.747", "move_off_the_site_ang": 0.01, "bader_charge_e": 0.51, "moment_muB": 0.6, "segregation_on_the_coarser_mesh_eV": -0.021}}, {"height_ang": 5.37, "segregation_energy_eV": {"r2SCAN": -0.057, "PBEsol": -0.056, "RPBE": -0.054}, "r2SCAN": {"without_the_guest": {"neighbours_ang": "2 Si at 2.537, 2 Si at 2.558, 2 Si at 2.727, 2 Si at 2.740, 2 Si at 2.786", "bader_charge_e": 1.25}, "neighbours_ang": "2 Si at 2.474, 2 Si at 2.500, 2 Si at 2.713, 2 Si at 2.721, 1 Si at 2.726, 1 Si at 2.733", "move_off_the_site_ang": 0.01, "bader_charge_e": 0.51, "moment_muB": 0.49, "segregation_on_the_coarser_mesh_eV": -0.068}}, {"height_ang": 9.62, "segregation_energy_eV": {"r2SCAN": 0.003}, "r2SCAN": {"without_the_guest": {"neighbours_ang": "4 Si at 2.545, 4 Si at 2.739, 2 Si at 2.775", "bader_charge_e": 1.25}, "neighbours_ang": "4 Si at 2.486, 1 Si at 2.716, 4 Si at 2.724, 1 Si at 2.728", "move_off_the_site_ang": 0.01, "bader_charge_e": 0.51, "moment_muB": 0.62, "segregation_on_the_coarser_mesh_eV": 0.002}}, {"height_ang": 11.75, "role": "the reference", "stands_at_eV": 0.0, "r2SCAN": {"without_the_guest": {"neighbours_ang": "4 Si at 2.546, 4 Si at 2.738, 2 Si at 2.777", "bader_charge_e": 1.25}, "neighbours_ang": "4 Si at 2.487, 2 Si at 2.720, 3 Si at 2.723, 1 Si at 2.728", "move_off_the_site_ang": 0.0, "bader_charge_e": 0.51, "moment_muB": 0.53}}], "relaxation_volume_at_the_reference_from_the_cell's_pressure_r2SCAN_ang3": -7.5, "clean_fault_r2SCAN": {"energy_mJ_per_m2": 186, "expansion_along_the_normal_ang": 0.08, "volume_for_each_site_ang3": 14.01}, "perfect_crystal_r2SCAN": {"space_group": "Fddd (70)", "unstrained_cell_to_which_the_indices_refer": {"a_ang": 8.228, "b_ang": 4.778, "c_ang": 8.523, "alpha": 90.0, "beta": 90.0, "gamma": 90.0}, "bulk_modulus_at_fixed_shape_and_sites_GPa": 151}, "structures_r2SCAN": {"about": "The atoms are those nearest the guest, in Å from it, with z along the fault's normal.", "cell_ang": [[7.115, 4.132, 0.0], [-7.157, 4.132, 0.0], [-1.179, -2.066, 25.653]], "at_a_height_of_1.09_ang": ["Cr 0.000 0.000 0.000", "Si 1.216 -0.674 2.063", "Si -1.216 0.668 2.065", "Si 1.138 0.722 -2.116", "Si -1.129 -0.740 -2.115", "Si -2.345 1.321 -0.038", "Si 2.346 -1.331 -0.041", "Si 2.375 1.320 -0.018", "Si -2.375 -1.328 -0.020", "Si -0.033 2.739 -0.026", "Si 0.033 -2.748 -0.024", "Ti 1.188 2.072 2.110", "Ti -1.190 -2.082 2.110", "Ti -1.201 2.072 -2.199", "Ti 1.211 -2.095 -2.198", "Si 3.511 0.674 2.124", "Si -3.511 -0.679 2.123", "Si 1.193 3.369 -2.171", "Si 1.170 -3.438 2.117", "Si -3.583 0.710 -2.178", "Si 3.593 -0.728 -2.175", "Si 1.147 0.672 4.248", "Si -1.143 -0.680 4.248", "Si 0.039 1.371 -4.314", "Si -0.028 -1.393 -4.312", "Ti 3.576 -2.071 2.084", "Ti 3.562 2.054 -2.180"], "at_the_reference": ["Cr 0.000 0.000 0.000", "Si -0.027 -1.373 2.072", "Si -1.206 0.661 -2.071", "Si 1.211 -0.653 -2.072", "Si 0.031 1.375 2.072", "Si -2.351 -1.363 0.002", "Si 0.043 -2.722 -0.011", "Si 2.355 1.368 0.003", "Si 2.346 -1.383 0.016", "Si -2.344 1.387 0.017", "Si -0.040 2.728 -0.012", "Ti -1.186 -2.071 -2.127", "Ti -2.389 -0.003 2.133", "Ti 1.194 2.081 -2.126", "Ti 2.395 0.007 2.133", "Si -2.324 -2.727 2.130", "Si -3.520 -0.666 -2.130", "Si 3.524 0.674 -2.130", "Si 2.413 -2.739 2.131", "Si -1.185 3.454 -2.131", "Si -1.155 -0.673 -4.245", "Si 1.158 0.684 -4.245", "Si 1.162 0.671 4.250", "Si -1.159 -0.671 4.251", "Ti -3.575 2.071 -2.099", "Ti 0.025 -4.130 2.107"]}, "run_times": ["r²SCAN relaxation of the perfect crystal, in the DFT code (6 atoms): 77 s on 8 vCPUs (AMD EPYC).", "a search of a boundary's structures on the learned potential PET-MAD (36 atoms): 45 s on 16 vCPUs (AMD EPYC).", "r²SCAN relaxation of a fault, with single points of it and of the perfect crystal, in the DFT code (36 atoms): 435 s on 16 vCPUs (AMD EPYC).", "a search of a guest's sites and forms on the learned potential PET-MAD (108 atoms): 36 s on 16 vCPUs (AMD EPYC).", "r²SCAN runs of the wide cell without a guest, in the DFT code, 2 runs (108 atoms): 175 to 273 s each on 16 vCPUs (AMD EPYC).", "r²SCAN relaxation and single point of a guest at one site, in the DFT code, 5 runs (108 atoms): 1,011 to 2,745 s each on 32 vCPUs (AMD EPYC, Intel Xeon).", "PBEsol search for the perfect crystal's volume, in the DFT code (6 atoms): 32 s on 8 vCPUs (AMD EPYC).", "PBEsol single points on r²SCAN's structures, in the DFT code, 4 runs (108 atoms): 827 to 1,096 s each on 16 vCPUs (AMD EPYC 9755, Intel Xeon).", "RPBE search for the perfect crystal's volume, in the DFT code (6 atoms): 28 s on 8 vCPUs (AMD EPYC).", "RPBE single points on r²SCAN's structures, in the DFT code, 4 runs (108 atoms): 514 to 1,215 s each on 16 vCPUs (AMD EPYC, AMD EPYC 9755)."]}